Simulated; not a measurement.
{"material": "P6₃/mmc RhTe(10-11) on Pmn2₁ Cu₂MgSiSe₄(010)", "family": "metals on semiconductors and insulators", "design": {"substrate": "Cu2MgSiSe4", "film": "RhTe", "fit": 1}, "method": "One abrupt interface between two stoichiometric slabs in vacuum, at 0 K, with the film strained to the substrate. Indices are on the axes of each space group's standard setting. Each crystal was relaxed beforehand in r²SCAN+rVV10 in VASP. The learned potential PET-MAD ranked its faces and endings, and with D3 chose the arrangement, and but for magnetic metals and some other magnets set the film's thinning and inner displacements and each slab's far face, which DFT holds as they are. r²SCAN+rVV10 in our DFT code (PAW, 480 eV, dipole correction) relaxed up to 6 Å on each side of the interface, and the same atoms of each slab alone, for up to three pairs of endings. The values are those of the pair with the highest work of separation less the cost of its two cuts, which is the potential's less what the bare slabs gain in DFT. That pair's bare film is then compared, by its shape, with a table, made once beforehand, of the substrates that this library's calculations relaxed for the same cut of its face. Here the most like of them lies clearly above the lowest in a cell that tiles this one, of those with no more paired anions. So the film is also started from that lowest slab, strained to fit, and relaxed and run in the same way as the search's. It ends 0.73 J/m² lower, so the work of separation, the film's bare levels and the dipole are that film's. Band edges are those of the unstrained bulk crystals in HSE06, plus any spin–orbit shift, lined up by the atoms' potentials in each slab's middle, and followed to the interface along any field there. The spin–orbit shifts of Cu₂MgSiSe₄ are from r²SCAN in VASP.", "check_against_measurements": {"summary": "The barriers were compared with published measurements on 249 pairs, whatever face was measured and with a pair's two barriers related by its measured gap, and were 0.45 eV off for electrons and 0.53 for holes (root mean square), with the largest misses on wide gaps. Their differences between two substrates under one metal beat predicting none, though for electrons only narrowly without the gaps of over 5 eV, but those between two metals on one substrate didn't: they were 0.44 eV off against 0.38, though 70% of those measured at 0.2 eV or more had the right sign. The works were compared with those of 62 pairs, mostly from liquid drops on ceramics or glass and then raised by 28% (the median by which the solid metals' calculated surface energies exceed their liquids' measured surface tensions), and were 0.76 J/m² too high on average, most of all on nitrides, SiC and diamond, and their differences were worse than predicting none (1.04 against 0.54 J/m²). The dipole is unchecked. Where two metals' barriers were calculated to differ by 0.65 eV or more, the measured difference was typically a third of that, so a ranking of metals is the calculation's, and may not hold in real contacts. The 25 electron barriers that were calculated at 0.6 eV or less, with 1.5 eV or more for holes, were 0.5 eV too low on average. About a fifth of the library was added after this comparison: most of its magnets, ordered alloys and semimetals, every crystal of over 24 atoms, and those with Pr, Nd or a noble gas. Eleven electron barriers with those metals, seven of them Cr's, were then 0.77 eV off, or 0.43 without Cr on BN, which was 2.2 eV too low. Three more were stopped unfinished.", "properties": {"electron barrier": {"bar": "missed, with an error in a change of substrate of 0.63 eV, against a bar of 0.40 and 1.31 for predicting no change", "least_change_taken_as_resolved": "0.65 eV"}, "hole barrier": {"bar": "missed, with an error in a change of substrate of 0.80 eV, against a bar of 0.40 and 1.71 for predicting no change", "least_change_taken_as_resolved": "0.8 eV"}}, "failed": {"a barrier's change between two metals on one substrate": "an error of 0.44 eV, against a bar of 0.40 and 0.38 for predicting no change", "work of separation": "an error in a change of 1.04 J/m², against a bar of 0.45 and 0.54 for predicting no change"}}, "known_limit": "Against measurements of liquid metals on crystals with a gap, this method's works of separation did worse than predicting no change. They are those of ideal, clean faces, and can be many times the measured ones, above all on diamond, SiC and nitrides.", "warnings": ["Nothing tests how far the two crystals would react in time, or whether this interface could be grown. Other faces, endings or oxygen contents can give very different values."], "caution": "Some of these results are doubtful; see the notes after them.", "substrate": {"formula": "Cu2MgSiSe4", "space_group": "Pmn2_1", "lattice_lengths_A": [7.916, 6.763, 6.495], "face": "(010)", "cells_in_the_ending": 1, "outer_planes_before_relaxing": "Cu₂Se₂, MgSiSe at 1.1 Å, Se at 1.3 Å", "on_the_relaxed_bare_face": "each element's outermost atom lies at a depth of 0.0 Å for Se, 0.8 Å for Cu, 1.1 Å for Si and 1.3 Å for Mg", "hse06_gap_eV": 2.12, "r2scan_rvv10_gap_without_spin_orbit_coupling_eV": 1.35, "spin_orbit_coupling_included": true, "bare_ionisation_energy_eV": 5.67, "bare_electron_affinity_eV": 3.55}, "film": {"formula": "RhTe", "space_group": "P6_3/mmc", "lattice_lengths_A": [4.006, 4.006, 5.693], "face": "(10-11)", "cells_in_the_ending": 1, "outer_planes_before_relaxing": "Rh, RhTe at 1.4 Å, Te at 1.7 Å, Rh at 3.0 Å", "on_the_relaxed_bare_face": "each element's outermost atom lies at a depth of 0.0 Å for Te and 0.7 Å for Rh", "note": "The lattice lengths are the unstrained crystal's, and the bare levels the strained film's.", "bare_work_function_eV": 4.71}, "fit": "4 cells of RhTe(10-11) on 2 of Cu₂MgSiSe₄(010), with [1-210] along [100], in 102.8 Å² and 192 atoms; the film is strained by −1.2% and −2.6% in the plane and +3.0% along its normal", "values": {"electron_barrier_eV": null, "hole_barrier_eV": null, "work_of_separation_J_per_m2": 0.3, "shortest_distance_across_A": 2.48, "interface_dipole_eV": null}, "standard_errors": {}, "definitions": {"electron_barrier_eV": "The substrate's conduction edge less the Fermi level.", "hole_barrier_eV": "The Fermi level less the substrate's valence edge.", "work_of_separation_J_per_m2": "The energy to part the interface into two relaxed slabs, with the film still strained.", "shortest_distance_across_A": "The shortest distance between an atom of the substrate and one of the film.", "interface_dipole_eV": "How far joining raises the film's levels against the substrate's, from where a common vacuum level puts them."}, "search": ["the learned potential PET-MAD, with D3's dispersion, relaxed 32 placings of 2 pairs of endings, and has a work of separation of 1.05 J/m² for this one, against its own bare slabs", "Cu₂MgSiSe₄ ends, before relaxing and in one cell of its face, in Cu₂Se₂, MgSiSe at 1.1 Å, Se at 1.3 Å", "RhTe ends, before relaxing and in one cell of its face, in Rh, RhTe at 1.4 Å, Te at 1.7 Å, Rh at 3.0 Å"], "other_endings": null, "bonding": "shortest distance across 2.48 Å (Rh–Se, the film's atom first); contacts within 1.17 times their covalent radii and 0.7 Å of both atoms' shortest: Rh–Se 3.9 per nm² at 2.48–2.49 Å, Rh–Cu 7.8 per nm² at 2.61–2.77 Å, Rh–Si 1.9 per nm² at 2.85–2.88 Å, Te–Cu 1.9 per nm² at 2.96 Å, Rh–Mg 1.9 per nm² at 2.98–2.99 Å", "structure": {"cell_A": [[0.0, 7.916, 0.0], [-12.99, 0.0, 0.0], [0.0, 0.0, 50.4]], "symbols": "Se Se Cu Cu Se Si Mg Se Se Mg Si Se Cu Cu Se Se Se Se Cu Cu Se Si Mg Se Se Mg Si Se Cu Cu Se Se Se Se Cu Cu Se Si Mg Se Se Mg Si Se Cu Cu Se Se Se Se Cu Cu Se Si Mg Se Se Mg Si Se Cu Cu Se Se Se Se Cu Cu Se Si Mg Se Se Mg Si Se Cu Cu Se Se Se Se Cu Cu Se Si Mg Se Se Mg Si Se Cu Cu Se Se Se Se Cu Cu Se Si Mg Se Se Mg Si Se Cu Cu Se Se Se Se Cu Cu Se Si Mg Se Se Mg Si Se Cu Cu Se Se Te Rh Te Rh Te Rh Te Rh Te Rh Te Rh Te Rh Te Rh Te Rh Te Rh Te Rh Te Rh Te Rh Te Rh Te Rh Te Rh Te Rh Te Rh Te Rh Te Rh Te Rh Te Rh Te Rh Te Rh Te Rh Te Rh Te Rh Te Rh Te Rh Te Rh Te Rh Te Rh", "substrate_atoms": 128, "positions_from_the_learned_potential_A": [[-5.74, 1.83, 6.63], [-5.74, 6.09, 6.64], [-3.58, 1.98, 7.45], [-3.58, 5.93, 7.46], [-2.29, 7.91, 7.6], [-6.47, 0.0, 7.79], [-6.34, 3.96, 7.97], [-2.48, 3.96, 8.08], [-5.78, 0.0, 10.0], [-3.19, 7.92, 10.03], [-3.2, 3.96, 10.25], [-5.49, 3.96, 10.38], [-0.0, 1.95, 11.2], [-0.0, 5.96, 11.2], [-2.39, 2.12, 11.34], [-2.39, 5.8, 11.34], [-5.64, 1.84, 13.47], [-5.64, 6.08, 13.47], [-3.25, 2.0, 13.61], [-3.25, 5.91, 13.61], [-2.24, 0.0, 14.46], [-6.44, 0.0, 14.59], [-6.42, 3.96, 14.74], [-2.5, 3.96, 14.8], [-5.75, 0.0, 16.77], [-3.17, 0.0, 16.83], [-3.19, 3.96, 16.98], [-5.48, 3.96, 17.11], [-0.0, 1.95, 17.96], [-0.0, 5.96, 17.96], [-2.39, 2.12, 18.1], [-2.39, 5.8, 18.1], [-5.64, 1.84, 20.23], [-5.64, 6.08, 20.23], [-3.25, 2.0, 20.37], [-3.25, 5.91, 20.37], [-2.24, 0.0, 21.22], [-6.44, 0.0, 21.35], [-6.42, 3.96, 21.5], [-2.5, 3.96, 21.56], [-5.75, 0.0, 23.54], [-3.17, 0.0, 23.59], [-3.19, 3.96, 23.74], [-5.48, 3.96, 23.87], [-0.0, 1.95, 24.72], [-0.0, 5.96, 24.72], [-2.39, 2.12, 24.86], [-2.39, 5.8, 24.86], [-5.67, 1.77, 27.04], [-5.66, 6.04, 27.02], [-3.3, 2.01, 27.12], [-3.28, 5.93, 27.1], [-2.26, 0.01, 27.91], [-6.48, 7.85, 28.17], [-6.45, 3.91, 28.27], [-2.51, 3.97, 28.2], [-5.76, 7.72, 30.37], [-3.26, 0.14, 30.25], [-3.12, 4.06, 30.41], [-5.38, 3.8, 30.65], [-12.65, 2.21, 31.87], [-12.43, 6.19, 31.85], [-2.13, 2.19, 31.3], [-2.12, 5.95, 31.2], [-12.24, 1.83, 6.63], [-12.24, 6.09, 6.64], [-10.07, 1.98, 7.45], [-10.07, 5.93, 7.46], [-8.79, 7.91, 7.6], [-12.96, 0.0, 7.79], [-12.84, 3.96, 7.97], [-8.97, 3.96, 8.08], [-12.28, 0.0, 10.0], [-9.69, 7.92, 10.03], [-9.69, 3.96, 10.25], [-11.98, 3.96, 10.38], [-6.5, 1.95, 11.2], [-6.5, 5.96, 11.2], [-8.88, 2.12, 11.34], [-8.88, 5.8, 11.34], [-12.13, 1.84, 13.47], [-12.13, 6.08, 13.47], [-9.75, 2.0, 13.61], [-9.75, 5.91, 13.61], [-8.73, 0.0, 14.46], [-12.93, 0.0, 14.59], [-12.91, 3.96, 14.74], [-9.0, 3.96, 14.8], [-12.25, 0.0, 16.77], [-9.66, 0.0, 16.83], [-9.69, 3.96, 16.98], [-11.98, 3.96, 17.11], [-6.5, 1.95, 17.96], [-6.5, 5.96, 17.96], [-8.88, 2.12, 18.1], [-8.88, 5.8, 18.1], [-12.13, 1.84, 20.23], [-12.13, 6.08, 20.23], [-9.75, 2.0, 20.37], [-9.75, 5.91, 20.37], [-8.73, 0.0, 21.22], [-12.93, 0.0, 21.35], [-12.91, 3.96, 21.5], [-9.0, 3.96, 21.56], [-12.25, 0.0, 23.54], [-9.66, 0.0, 23.59], [-9.69, 3.96, 23.74], [-11.98, 3.96, 23.87], [-6.5, 1.95, 24.72], [-6.5, 5.96, 24.72], [-8.88, 2.12, 24.86], [-8.88, 5.8, 24.86], [-12.15, 1.88, 27.02], [-12.17, 6.14, 27.05], [-9.77, 1.99, 27.11], [-9.8, 5.9, 27.12], [-8.75, 7.9, 27.91], [-12.97, 0.07, 28.16], [-12.93, 4.0, 28.28], [-9.01, 3.95, 28.21], [-12.26, 0.2, 30.38], [-9.76, 7.78, 30.25], [-9.6, 3.86, 30.43], [-11.87, 4.12, 30.66], [-5.94, 1.73, 31.85], [-6.15, 5.71, 31.88], [-8.61, 1.96, 31.2], [-8.62, 5.73, 31.3], [-5.78, 6.93, 43.77], [-7.52, 0.99, 43.21], [-9.19, 6.93, 43.32], [-5.0, 0.99, 42.02], [-7.28, 1.0, 40.65], [-9.03, 6.94, 40.55], [-4.36, 6.93, 40.27], [-6.68, 6.93, 38.95], [-9.03, 6.93, 37.71], [-4.29, 6.96, 37.47], [-6.05, 1.03, 37.15], [-8.41, 1.03, 35.91], [-4.23, 7.09, 34.59], [-6.01, 1.19, 34.41], [-7.73, 7.08, 34.12], [-3.57, 1.19, 33.04], [-12.28, 0.99, 43.77], [-1.02, 2.97, 43.21], [-2.7, 0.99, 43.32], [-11.5, 2.97, 42.02], [-0.78, 2.98, 40.65], [-2.54, 1.0, 40.55], [-10.85, 1.0, 40.27], [-0.19, 1.0, 38.95], [-2.53, 0.99, 37.71], [-10.78, 0.97, 37.47], [-12.56, 2.94, 37.16], [-1.92, 2.94, 35.91], [-10.72, 0.84, 34.58], [-12.5, 2.77, 34.45], [-1.23, 0.84, 34.11], [-10.16, 2.82, 32.96], [-5.78, 2.97, 43.77], [-7.52, 4.95, 43.21], [-9.19, 2.97, 43.32], [-5.0, 4.95, 42.02], [-7.28, 4.96, 40.65], [-9.03, 2.98, 40.55], [-4.36, 2.98, 40.27], [-6.68, 2.98, 38.95], [-9.03, 2.97, 37.71], [-4.29, 3.01, 37.47], [-6.06, 4.99, 37.16], [-8.42, 4.99, 35.9], [-4.27, 3.13, 34.63], [-6.0, 5.15, 34.45], [-7.82, 3.09, 34.17], [-3.66, 5.11, 32.97], [-12.28, 4.95, 43.77], [-1.02, 6.93, 43.21], [-2.7, 4.95, 43.32], [-11.5, 6.93, 42.02], [-0.78, 6.94, 40.65], [-2.54, 4.96, 40.55], [-10.85, 4.95, 40.27], [-0.19, 4.96, 38.95], [-2.53, 4.95, 37.71], [-10.78, 4.92, 37.46], [-12.54, 6.9, 37.15], [-1.91, 6.9, 35.91], [-10.77, 4.79, 34.64], [-12.5, 6.73, 34.4], [-1.32, 4.84, 34.18], [-10.06, 6.73, 33.05]], "relaxed_positions_A": [[-5.74, 1.83, 6.63], [-5.74, 6.09, 6.64], [-3.58, 1.98, 7.45], [-3.58, 5.93, 7.46], [-2.29, 7.91, 7.6], [-6.47, 0.0, 7.79], [-6.34, 3.96, 7.97], [-2.48, 3.96, 8.08], [-5.78, 0.0, 10.0], [-3.19, 7.92, 10.03], [-3.2, 3.96, 10.25], [-5.49, 3.96, 10.38], [-0.0, 1.95, 11.2], [-0.0, 5.96, 11.2], [-2.39, 2.12, 11.34], [-2.39, 5.8, 11.34], [-5.64, 1.84, 13.47], [-5.64, 6.08, 13.47], [-3.25, 2.0, 13.61], [-3.25, 5.91, 13.61], [-2.24, 0.0, 14.46], [-6.44, 0.0, 14.59], [-6.42, 3.96, 14.74], [-2.5, 3.96, 14.8], [-5.75, 0.0, 16.77], [-3.17, 0.0, 16.83], [-3.19, 3.96, 16.98], [-5.48, 3.96, 17.11], [-0.0, 1.95, 17.96], [-0.0, 5.96, 17.96], [-2.39, 2.12, 18.1], [-2.39, 5.8, 18.1], [-5.64, 1.84, 20.23], [-5.64, 6.08, 20.23], [-3.25, 2.0, 20.37], [-3.25, 5.91, 20.37], [-2.24, 0.0, 21.22], [-6.44, 0.0, 21.35], [-6.42, 3.96, 21.5], [-2.5, 3.96, 21.56], [-5.75, 0.0, 23.54], [-3.17, 0.0, 23.59], [-3.19, 3.96, 23.74], [-5.48, 3.96, 23.87], [-0.0, 1.95, 24.72], [-0.0, 5.96, 24.72], [-2.39, 2.12, 24.86], [-2.39, 5.8, 24.86], [-5.69, 1.78, 27.04], [-5.68, 6.05, 27.01], [-3.32, 1.98, 27.09], [-3.3, 5.96, 27.09], [-2.29, 0.02, 27.95], [-6.5, 7.85, 28.18], [-6.48, 3.92, 28.27], [-2.56, 3.97, 28.16], [-5.82, 7.7, 30.4], [-3.31, 0.19, 30.3], [-3.17, 4.08, 30.36], [-5.43, 3.77, 30.64], [-12.65, 2.3, 31.98], [-12.36, 6.23, 31.93], [-2.17, 2.27, 31.34], [-2.19, 5.96, 31.22], [-12.24, 1.83, 6.63], [-12.24, 6.09, 6.64], [-10.07, 1.98, 7.45], [-10.07, 5.93, 7.46], [-8.79, 7.91, 7.6], [-12.96, 0.0, 7.79], [-12.84, 3.96, 7.97], [-8.97, 3.96, 8.08], [-12.28, 0.0, 10.0], [-9.69, 7.92, 10.03], [-9.69, 3.96, 10.25], [-11.98, 3.96, 10.38], [-6.5, 1.95, 11.2], [-6.5, 5.96, 11.2], [-8.88, 2.12, 11.34], [-8.88, 5.8, 11.34], [-12.13, 1.84, 13.47], [-12.13, 6.08, 13.47], [-9.75, 2.0, 13.61], [-9.75, 5.91, 13.61], [-8.73, 0.0, 14.46], [-12.93, 0.0, 14.59], [-12.91, 3.96, 14.74], [-9.0, 3.96, 14.8], [-12.25, 0.0, 16.77], [-9.66, 0.0, 16.83], [-9.69, 3.96, 16.98], [-11.98, 3.96, 17.11], [-6.5, 1.95, 17.96], [-6.5, 5.96, 17.96], [-8.88, 2.12, 18.1], [-8.88, 5.8, 18.1], [-12.13, 1.84, 20.23], [-12.13, 6.08, 20.23], [-9.75, 2.0, 20.37], [-9.75, 5.91, 20.37], [-8.73, 0.0, 21.22], [-12.93, 0.0, 21.35], [-12.91, 3.96, 21.5], [-9.0, 3.96, 21.56], [-12.25, 0.0, 23.54], [-9.66, 0.0, 23.59], [-9.69, 3.96, 23.74], [-11.98, 3.96, 23.87], [-6.5, 1.95, 24.72], [-6.5, 5.96, 24.72], [-8.88, 2.12, 24.86], [-8.88, 5.8, 24.86], [-12.17, 1.87, 27.01], [-12.18, 6.14, 27.04], [-9.79, 1.95, 27.09], [-9.81, 5.93, 27.1], [-8.79, 7.9, 27.95], [-12.99, 0.06, 28.18], [-12.97, 3.99, 28.27], [-9.06, 3.94, 28.17], [-12.32, 0.22, 30.4], [-9.81, 7.73, 30.3], [-9.66, 3.83, 30.38], [-11.93, 4.15, 30.64], [-5.87, 1.69, 31.93], [-6.15, 5.62, 31.98], [-8.68, 1.95, 31.22], [-8.66, 5.65, 31.34], [-5.73, 6.93, 43.75], [-7.47, 0.99, 43.2], [-9.14, 6.92, 43.31], [-4.95, 0.99, 42.0], [-7.22, 1.0, 40.64], [-8.98, 6.93, 40.53], [-4.3, 6.93, 40.26], [-6.63, 6.93, 38.93], [-8.97, 6.95, 37.69], [-4.23, 6.95, 37.47], [-6.01, 1.01, 37.19], [-8.37, 1.05, 35.94], [-4.17, 7.07, 34.59], [-5.97, 1.17, 34.48], [-7.63, 7.07, 34.1], [-3.53, 1.19, 33.11], [-12.23, 0.99, 43.75], [-0.97, 2.97, 43.2], [-2.65, 0.99, 43.31], [-11.45, 2.97, 42.0], [-0.73, 2.97, 40.64], [-2.49, 1.0, 40.53], [-10.8, 0.99, 40.26], [-0.14, 0.99, 38.93], [-2.48, 0.98, 37.69], [-10.72, 0.97, 37.47], [-12.52, 2.96, 37.2], [-1.9, 2.93, 35.93], [-10.67, 0.86, 34.59], [-12.45, 2.8, 34.55], [-1.14, 0.85, 34.1], [-10.14, 2.86, 33.01], [-5.73, 2.97, 43.75], [-7.47, 4.95, 43.2], [-9.14, 2.97, 43.31], [-4.95, 4.95, 42.0], [-7.22, 4.95, 40.64], [-8.98, 2.98, 40.53], [-4.3, 2.97, 40.26], [-6.63, 2.97, 38.93], [-8.98, 2.98, 37.71], [-4.22, 2.99, 37.5], [-6.03, 4.97, 37.2], [-8.4, 5.0, 35.93], [-4.25, 3.11, 34.68], [-5.96, 5.13, 34.55], [-7.75, 3.09, 34.18], [-3.65, 5.07, 33.02], [-12.23, 4.95, 43.75], [-0.97, 6.92, 43.2], [-2.65, 4.95, 43.31], [-11.45, 6.93, 42.0], [-0.73, 6.93, 40.64], [-2.49, 4.95, 40.53], [-10.8, 4.95, 40.26], [-0.14, 4.95, 38.93], [-2.49, 4.95, 37.71], [-10.72, 4.93, 37.5], [-12.5, 6.92, 37.19], [-1.88, 6.88, 35.95], [-10.75, 4.82, 34.68], [-12.46, 6.76, 34.48], [-1.25, 4.84, 34.19], [-10.02, 6.74, 33.11]], "largest_force_eV_per_A": 0.053}, "notes_on_the_results": {"warnings": ["Alone, the slab of RhTe has rearranged, moving an atom of Rh by 2.5 Å. Its bare levels are that slab's, and the work is measured against it.", "The joined cell is the search's own, and wasn't started again from the lower bare film, so it may not be the lowest. A lower one would have a higher work, and could have another line-up and dipole.", "The comparison with measurements had each search's own bare slabs and joined cell, so it doesn't test a work that is found this way."], "why_null": "Values of electron_barrier_eV, hole_barrier_eV, interface_dipole_eV and other_endings that aren't known to be sound are left out."}, "run_times": ["structure search with the learned potential PET-MAD and D3 (192 atoms): 388 s on 16 vCPUs (AMD EPYC).", "r²SCAN+rVV10 potentials and edges of a bulk crystal in our DFT code (16 atoms): 14 s on 16 vCPUs (AMD EPYC).", "HSE06 band edges of a bulk crystal in our DFT code (16 atoms): 12 s on 16 vCPUs (Intel Xeon).", "r²SCAN+rVV10 relaxation of a slab in our DFT code, 5 runs (64 to 192 atoms): 120 to 1,712 s each on 16 vCPUs (AMD EPYC, Intel Xeon).", "r²SCAN+rVV10 single point of a slab in our DFT code, 2 runs (192 atoms): 888 to 1,077 s each on 60 vCPUs (Intel Xeon).", "r²SCAN+rVV10 single point of a slab in our DFT code, 3 runs (64 to 128 atoms): 85 to 235 s each on 16 vCPUs (AMD EPYC).", "r²SCAN+rVV10 relaxation of the film that starts from the table's slab in our DFT code (64 atoms): 74 s on 16 vCPUs (Intel Xeon).", "r²SCAN+rVV10 single point of the film that starts from the table's slab in our DFT code (64 atoms): 170 s on 16 vCPUs (Intel Xeon).", "HSE06 band edges of Cu₂MgSiSe₄, at listed points and over the zone, in our DFT code (16 atoms): 19 s on 16 vCPUs (AMD EPYC)."]}